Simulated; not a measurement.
{"material": "ZrO2 with Si on 12.5% of the cation sites, as a (111) film at 0% biaxial strain", "wanted": "its polar phase's reversal", "method": "Plane-wave PAW r²SCAN+rVV10 relaxations, in a cell of 96 sites, from starts that the learned potential PET-MAD proposed.", "no_result": "No stress-free polar phase was found for this composition, so there was no plane from which to strain a film.", "run_times": ["one phase's search with PET-MAD, and its r²SCAN+rVV10 relaxations, 5 runs (96 atoms): 270 to 745 s each on 4 vCPUs (AMD EPYC).", "one phase's search with PET-MAD, and its r²SCAN+rVV10 relaxations, 5 runs (96 atoms): 323 to 881 s each on 8 vCPUs (AMD EPYC)."]}